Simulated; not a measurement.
{"property": "energy of a planar fault", "host": "Cu3Au", "host_structure": "L1₂", "fault": "coherent twin boundary on (1 1 1)", "condition": "−3% of normal strain", "series": ["The coherent twin boundary on (1 1 1) in L1₂ Cu3Au, by normal strain"], "definition": "The energy is the excess over the perfect crystal, for each unit of the fault's area. The crystal is mirrored across the boundary. The strain lies along the normal, with the plane's lattice held, and the crystal free to shear. Every functional's energy is at r²SCAN's constant normal stress, and counts the work done against that, which is most of the strain's effect, so their agreement on it says little.", "method": "r²SCAN in our DFT code, with plane waves and PAW, in a periodic cell of 64 atoms with no vacuum, and two boundaries in its 33 Å. Its structure was searched for in the unstrained neutral crystal. The learned potential PET-MAD relaxed 4 shaken starts, and 4 in cells doubled in the plane. r²SCAN relaxed the ideal structure, the potential's lowest and a shake of the best, with the atoms and the cell's third vector free. No atom was added or removed. The best was then shaken and relaxed again with the normal strain, so a quite different form that this favours would be missed. The plane waves faded out smoothly about a cutoff of 450 eV, with Gaussian smearing of 0.2 eV, and energies are taken to zero width. It was relaxed on 8×8×2 k-points, and its energy is on 15×15×3. Our DFT code's search for lower electronic states ran on each final structure, on the coarser mesh, and included magnetic ones. PBEsol, RPBE and LDA repeated it as single points on r²SCAN's structures, at 360, 360 and 360 eV. The structures were scaled by 0.994 for PBEsol, 1.024 for RPBE and 0.983 for LDA, which brings the pure host to that functional's own volume. As one of a random few per cent, r²SCAN's single points were repeated in VASP 6.6.1, at 520 eV and from our DFT code's moments, on the coarser mesh and with our DFT code's change to the finer one added. There is no spin–orbit coupling, and no vibration or temperature. Neighbours are listed out to 3.22 Å, or to 1.22 times the nearest one's distance if that is more.", "known_errors": "Boundaries of this sort haven't been checked against measurements. Cells half as long again moved 14 faults' energies by 1.2 mJ/m² (0.5%) on average, and at most by 9 (2.5%). A search with about three times the starts changed none of 19 boundaries drawn at random. A metal's expansion is an estimate, corrected by the finer mesh's stress and a guessed stiffness, and can differ by 0.05 Å from its relaxed structure's. The effect of strain or of carriers hasn't been checked against measurements.", "fault_energy_mJ_per_m2": {"r2SCAN": 37.8, "PBEsol": 45.3, "RPBE": 35.5, "LDA": 47.8, "r2SCAN in VASP": 37.6}, "agreement": "The methods agree on the sign. They span 12.3, or 30% of their mean size.", "at_the_fault_r2SCAN": {"energy_for_each_cell_of_the_plane_meV": 57.0, "area_of_that_cell_ang2": 24.15, "on_the_coarser_mesh_mJ_per_m2": 29.4, "expansion_along_the_normal_ang": 0.0, "nearest_inequivalent_atoms": [{"element": "Au", "height_ang": -4.19, "neighbours_ang": "6 Cu at 2.586, 6 Cu at 2.640", "bader_charge_e": -0.58}, {"element": "Cu", "height_ang": -4.18, "neighbours_ang": "2 Cu at 2.578, 2 Cu at 2.591, 1 Au at 2.592, 1 Au at 2.598, 2 Cu at 2.638, 2 Au at 2.640, 2 Cu at 2.643", "bader_charge_e": 0.19}, {"element": "Cu", "height_ang": -2.1, "neighbours_ang": "4 Cu at 2.576, 1 Au at 2.588, 1 Au at 2.593, 4 Cu at 2.640, 2 Au at 2.640", "bader_charge_e": 0.19}, {"element": "Au", "height_ang": -2.07, "neighbours_ang": "3 Cu at 2.598, 3 Cu at 2.613, 6 Cu at 2.640", "bader_charge_e": -0.57}, {"element": "Cu", "height_ang": 0.0, "neighbours_ang": "2 Cu at 2.521, 4 Cu at 2.574, 2 Au at 2.613, 2 Au at 2.641, 2 Cu at 2.760", "bader_charge_e": 0.18}, {"element": "Au", "height_ang": 0.0, "neighbours_ang": "6 Cu at 2.593, 6 Cu at 2.641", "bader_charge_e": -0.56}]}, "perfect_crystal_r2SCAN": {"space_group": "Pm-3m (221)", "unstrained_cell_to_which_the_indices_refer": {"a_ang": 3.734, "b_ang": 3.734, "c_ang": 3.734, "alpha": 90.0, "beta": 90.0, "gamma": 90.0}, "bulk_modulus_at_fixed_shape_and_sites_GPa": 161, "stress_xx_yy_zz_GPa_tension_positive": [-3.8, -3.8, -8.9], "atoms": [{"element": "Cu", "neighbours_ang": "2 Au at 2.588, 4 Cu at 2.588, 2 Au at 2.640, 4 Cu at 2.640", "bader_charge_e": 0.19}, {"element": "Au", "neighbours_ang": "6 Cu at 2.588, 6 Cu at 2.640", "bader_charge_e": -0.57}]}, "structure_r2SCAN": {"space_group": "P6_3/mmc (194)", "cell_ang": [[5.281, 0.0, 0.0], [2.64, 4.573, 0.0], [0.0, 0.0, 33.461]], "atoms_ang": ["Au 5.279 3.050 0.014", "Cu 1.318 0.764 0.014", "Cu 2.639 3.050 0.014", "Cu 3.959 0.764 0.014", "Au 2.639 1.526 2.109", "Cu 6.596 3.811 2.107", "Cu 5.279 1.529 2.107", "Cu 3.961 3.811 2.107", "Au -0.002 0.002 4.190", "Cu 3.960 2.289 4.204", "Cu 2.639 0.000 4.204", "Cu 1.317 2.289 4.204", "Au 5.279 3.050 6.308", "Cu 1.318 0.764 6.282", "Cu 2.639 3.051 6.282", "Cu 3.959 0.764 6.282", "Cu 3.899 3.847 8.379", "Cu 5.279 1.457 8.379", "Cu 6.659 3.847 8.379", "Au 2.639 1.526 8.379", "Cu 3.959 0.764 10.477", "Cu 2.639 3.051 10.477", "Cu 1.318 0.764 10.477", "Au 5.279 3.050 10.451", "Cu 1.317 2.289 12.555", "Cu 2.639 0.000 12.555", "Cu 3.960 2.289 12.555", "Au -0.002 0.002 12.569", "Cu 3.961 3.811 14.652", "Cu 5.279 1.529 14.652", "Cu 6.596 3.811 14.652", "Au 2.639 1.526 14.650", "Cu 3.959 0.764 16.745", "Cu 2.639 3.050 16.745", "Cu 1.318 0.764 16.745", "Au 5.279 3.050 16.745", "Cu 1.316 2.290 18.837", "Cu 2.639 -0.001 18.837", "Cu 3.961 2.290 18.837", "Au -0.002 0.002 18.840", "Cu 3.960 3.812 20.935", "Cu 5.279 1.528 20.935", "Cu 6.598 3.812 20.935", "Au 2.639 1.526 20.921", "Cu 3.958 0.764 23.012", "Cu 2.639 3.050 23.012", "Cu 1.319 0.764 23.012", "Au 5.279 3.050 23.039", "Cu 1.378 2.254 25.110", "Cu 2.639 0.071 25.110", "Cu 3.899 2.254 25.110", "Au -0.002 0.002 25.110", "Au 5.279 3.050 27.181", "Cu 1.319 0.764 27.208", "Cu 2.639 3.050 27.208", "Cu 3.958 0.764 27.208", "Au 2.639 1.526 29.299", "Cu 6.598 3.812 29.286", "Cu 5.279 1.528 29.286", "Cu 3.960 3.812 29.286", "Au -0.002 0.002 31.380", "Cu 3.961 2.290 31.383", "Cu 2.639 -0.001 31.383", "Cu 1.316 2.290 31.383"]}, "run_times": ["r²SCAN relaxation of the perfect crystal, in our DFT code (4 atoms): 24 s on 8 vCPUs (AMD EPYC).", "a search of a boundary's structures on the learned potential PET-MAD (64 atoms): 56 s on 16 vCPUs (Intel Xeon).", "r²SCAN relaxation of a fault, with single points of it and of the perfect crystal, in our DFT code (64 atoms): 2,063 s on 16 vCPUs (Intel Xeon).", "r²SCAN relaxation of a fault under its strain or carriers, with single points of it and of the perfect crystal, in our DFT code (64 atoms): 2,633 s on 16 vCPUs (AMD EPYC).", "PBEsol search for the perfect crystal's volume, in our DFT code (4 atoms): 5 s on 8 vCPUs (AMD EPYC).", "PBEsol single points on r²SCAN's structures, in our DFT code (64 atoms): 537 s on 16 vCPUs (AMD EPYC).", "RPBE search for the perfect crystal's volume, in our DFT code (4 atoms): 9 s on 8 vCPUs (AMD EPYC).", "RPBE single points on r²SCAN's structures, in our DFT code (64 atoms): 605 s on 16 vCPUs (AMD EPYC).", "LDA search for the perfect crystal's volume, in our DFT code (4 atoms): 6 s on 8 vCPUs (AMD EPYC).", "LDA single points on r²SCAN's structures, in our DFT code (64 atoms): 956 s on 16 vCPUs (Intel Xeon)."]}